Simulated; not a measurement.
{"reaction": "Pt(CH3)Cl(CO)2 + HCl → PtCl2(CO)2 + CH4", "what": "Protolysis in the gas: the Cl of HCl takes the place of CH3 on Pt, and that leaves with its H.", "about": "One reaction of two uncharged molecules in the gas. The first is a precursor for atomic layer or chemical vapour deposition, a fragment of one or the product of its earlier exchanges, and the other a co-reactant, etchant, by-product or radical that it may meet. Such reactions run where doses overlap, and are only analogues of those on a surface. The reaction was listed by rule, so the same pair may react faster in another way, and its molecules may never have been made. Each is taken as a monomer, though some, such as BH3 and many of Al's, dimerise. Formulas show which atoms are joined, and no multiple bonds.", "method": {"program": "PySCF 2.15.1, in Gaussian basis sets with density fitting. Elements beyond Kr have scalar-relativistic core potentials, and lighter ones no relativity.", "search": "The learned potential OrbMol-v2 searched each molecule's shapes, conformers and spins. It sought the path from random guesses with the bonds half made, and by drawing the free molecules together, and followed each saddle down on both sides. Isomers of one complex are taken to interconvert freely.", "structures": "The lowest few forms of each molecule and the lowest path's saddles were relaxed in ωB97X-D3(BJ), in def2-TZVP with def2-SVP on C and H. So were that path's intermediates, and the reactants' complex and the deepest one where the potential binds them by over 34 kJ/mol, in one whole spin. That functional also gave the harmonic vibrations (by finite differences), the dipoles, the Mayer bond orders and the Hirshfeld charges, whose free atoms are spherical, spin-restricted Hartree–Fock ones.", "energies": "Single points on those structures in def2-TZVPD, with no counterpoise correction. ωB97M-V is the main method, and each molecule has the spin that is lowest in it. Open shells are unrestricted, and so is a singlet saddle, pair's complex or molecule with a partly filled d shell, where ωB97X-D3(BJ) finds that lower. Those states were tested for stability only in that functional, from which the others start. The d⁰ molecules of Cr, Ru and Os were tested too, unless a doubt says otherwise, but are taken as open shells only where all four functionals prefer that by 8 kJ/mol or more, since exact exchange favours it. Other singlet molecules are restricted and untested. r²SCAN has no exact exchange, and usually puts barriers too low. Spin–orbit coupling is left out, but for the levels of free O, OH and halogen atoms, which are from separate first-order PBE0 runs in our DFT code.", "CCSD(T)": "On restricted Hartree–Fock orbitals with a frozen core, in def2-TZVPP, plus MP2's change on going to def2-QZVPP. It isn't extrapolated to a complete basis. Transition metals' outer s and p shells, and the d shells of Ga to Br and In to I, are correlated in these valence bases with no counterpoise correction, which overbinds their saddles and complexes (by up to 26 kJ/mol, or 39%, in a few tests in MP2).", "thermal_terms": "Ideal gases at 1 bar, of rigid rotors with unscaled harmonic vibrations, each in one conformer. The entropy of modes under about 100 cm⁻¹ is damped by Grimme's formula. All the methods share these terms.", "rates": "Transition-state theory from the free reactants over each saddle, with Eckart's tunnelling. That is in series with their meeting, as hard spheres 5 Å across, and with the products' parting, by detailed balance with such a meeting (or for a single product, with its falling apart at kT/h). They're forward rates, in the limit of high pressure, with any complex in a steady state. An error of 10 kJ/mol changes one eightfold at 300 °C. The shared entropies' error can be tenfold too, and isn't in the spread."}, "known_errors": ["Against measurements on small molecules, ωB97M-V missed three of our five marks. Its reaction enthalpies are off by 7 kJ/mol on average (8%) in 27 cases with no transition metal, which passed, and by 20 (24%) in 14 with one, which missed. Its 16 rates of abstraction are off threefold on average, which passed. Its 12 other rates are off twentyfold, and their changes between like cases by 106%, which missed. The worst are its only two of transition metals: Ti(NMe2)4 with NH3 is ten million times too slow, for no known reason, and Fe(CO)4 with H2, which changes spin, 20,000 times too fast. Its 20 activation energies are off by 7 kJ/mol (42%), which missed. In that order CCSD(T), which lacks that Ti case, is off by 6%, 16%, elevenfold, eightfold and 21%. Four more cases have no calculated rate. Nearly all the rates are of silanes and germanes, and none is of Mo, W, Ru, Rh or Ir, nor of an exchange between centres, a silylation, an addition to an oxo or a transfer of O.", "In 47 random cases with a rate, most of them small, a separate search from other random starts gave one over ten times higher in 1 (2%), by 300,000 times, and over ten times lower in 2.", "DFT refines only the potential's lowest saddle for a stage, unless that fails. "], "molecules": {"Pt(CH3)Cl(CO)2": {"spin": "singlet", "reacting_bonds": ["Pt–C 2.07 Å, order 0.87"], "charges_e": ["Pt +0.30"], "dipole_D": 3.94, "symmetry_number": 1}, "HCl": {"spin": "singlet", "reacting_bonds": ["H–Cl 1.28 Å, order 0.99"], "dipole_D": 1.26, "symmetry_number": 1}, "PtCl2(CO)2": {"spin": "singlet", "reacting_bonds": ["Pt–Cl 2.28 Å, order 0.81"], "charges_e": ["Pt +0.33"], "dipole_D": 5.68, "symmetry_number": 2}, "CH4": {"spin": "singlet", "reacting_bonds": ["H–C 1.10 Å, order 1.00"], "dipole_D": 0.0, "symmetry_number": 12}}, "reaction_enthalpy_at_298_K_kJ_mol": {"ωB97M-V": -63.6, "PW6B95-D3(BJ)": -70.7, "PBE0-D3(BJ)": -67.0, "r²SCAN-D4": -72.2, "CCSD(T)": -59.4, "range": "12.8 kJ/mol, 19% of their mean size", "signs": "agree"}, "of_which_zero_point_kJ_mol": 6.9, "reaction_entropy_at_298_K_J_mol_K": -16.0, "ωB97M-V_reaction_free_energy_at_1_bar_kJ_mol": {"100 °C": -57.7, "200 °C": -56.2, "300 °C": -54.5, "400 °C": -52.6}, "paths": [{"whole_spin": "singlet", "tries": 216, "path": "The lowest found. A lower one may exist.", "stages": [{"saddle_between": "the reactants' complex and the products' complex, by descents in DFT", "imaginary_mode_cm-1": "796i", "enthalpy_over_the_free_reactants_at_298_K_kJ_mol": {"ωB97M-V": 127.2, "PBE0-D3(BJ)": 113.3, "r²SCAN-D4": 106.8, "CCSD(T)": 132.2, "range": "25.4 kJ/mol, 21% of their mean size", "signs": "agree"}, "of_which_zero_point_kJ_mol": 0.2, "entropy_at_298_K_J_mol_K": -143.5, "parting": ["Pt–C 2.26 Å, order 0.49", "H–Cl 1.78 Å, order 0.39"], "forming": ["Pt–Cl 2.93 Å, order 0.19", "H–C 1.29 Å, order 0.48"], "other_bonds_between_the_two": ["Pt–H 1.93 Å, order 0.15"], "charge_on_the_first_reactants_atoms_e": 0.39, "structure_Å": "Pt 0.00 0.00 0.00; C 1.46 -0.93 -1.46; H 1.22 -1.19 -2.49; H 2.25 -1.57 -1.04; H 1.85 0.11 -1.45; C -1.39 0.05 -1.34; O -2.21 0.10 -2.12; C -0.90 1.08 1.28; O -1.39 1.72 2.05; Cl 1.67 -0.14 1.55; Cl -0.87 -2.72 -0.66; H 0.48 -1.60 -0.97"}]}], "rates": {"°C": [100, 200, 300, 400], "log10_rate_constant_cm3_per_molecule_and_s": {"ωB97M-V": [-31.6, -27.7, -25.1, -23.3], "PBE0-D3(BJ)": [-29.6, -26.1, -23.9, -22.2], "r²SCAN-D4": [-28.7, -25.4, -23.3, -21.7], "CCSD(T)": [-32.2, -28.2, -25.6, -23.7], "range": [3.5, 2.8, 2.3, 2.0]}, "ωB97M-V_log10_chance_per_collision": [-22.1, -18.3, -15.8, -14.0], "ωB97M-V_limited_at_300_°C_by": "a saddle", "ωB97M-V_tunnelling_factor_at_the_highest_saddle": [1.5, 1.3, 1.2, 1.1]}, "doubts": ["Some of these results are doubtful; see the notes after them."], "notes_on_the_results": {"doubts": ["The singlet saddle didn't converge in PW6B95-D3(BJ)."]}, "run_times": ["search over shapes, conformers and spins, with the learned potential OrbMol-v2, 4 runs (2 to 10 atoms): 9 to 28 s each on 4 vCPUs (AMD EPYC, Intel Xeon).", "ωB97X-D3(BJ) relaxations and vibrations, and single points in four functionals, in PySCF (10 atoms): 328 s on 8 vCPUs (AMD EPYC).", "ωB97X-D3(BJ) relaxations and vibrations, and single points in four functionals, in PySCF, 2 runs (2 to 5 atoms): 8 to 15 s each on 4 vCPUs (AMD EPYC).", "ωB97X-D3(BJ) relaxations and vibrations, and single points in four functionals, in PySCF (7 atoms): 2,332 s on 16 vCPUs (AMD EPYC).", "search for a reaction's path, with the learned potential OrbMol-v2, 2 runs (12 atoms): 281 to 549 s each on 16 vCPUs (AMD EPYC, Intel Xeon).", "ωB97X-D3(BJ) saddle search and vibrations, and single points in four functionals, in PySCF (12 atoms): 2,158 s on 8 vCPUs (Intel Xeon).", "CCSD(T) in a triple-zeta basis, and MP2 in that and a quadruple-zeta one, in PySCF, 3 runs (7 to 12 atoms): 822 to 2,785 s each on 16 vCPUs (AMD EPYC).", "CCSD(T) in a triple-zeta basis, and MP2 in that and a quadruple-zeta one, in PySCF, 2 runs (2 to 5 atoms): 4 to 7 s each on 4 vCPUs (AMD EPYC)."]}